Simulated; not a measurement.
{"material": "P-6m2 MoC(10-11) on Pnma CuSbS₂(001)", "family": "metals on semiconductors and insulators", "design": {"substrate": "CuSbS2", "film": "MoC", "fit": 1}, "method": "One abrupt interface between two stoichiometric slabs in vacuum, at 0 K, with the film strained to the substrate. Indices are on the axes of each space group's standard setting. Each crystal was relaxed beforehand in r²SCAN+rVV10 in VASP. The learned potential PET-MAD ranked its faces and endings, and with D3 chose the arrangement, and but for magnetic metals and some other magnets set the film's thinning and inner displacements and each slab's far face, which DFT holds as they are. r²SCAN+rVV10 in our DFT code (PAW, 480 eV, dipole correction) relaxed up to 6 Å on each side of the interface, and the same atoms of each slab alone, for up to three pairs of endings. The values are those of the pair with the highest work of separation less the cost of its two cuts, which is the potential's less what the bare slabs gain in DFT. Band edges are those of the unstrained bulk crystals in HSE06, plus any spin–orbit shift from r²SCAN in VASP, lined up by the atoms' potentials in each slab's middle, and followed to the interface along any field there.", "check_against_measurements": {"summary": "The barriers were compared with published measurements on 249 pairs, whatever face was measured and with a pair's two barriers related by its measured gap, and were 0.45 eV off for electrons and 0.53 for holes (root mean square), with the largest misses on wide gaps. Their differences between two substrates under one metal beat predicting none, though for electrons only narrowly without the gaps of over 5 eV, but those between two metals on one substrate didn't: they were 0.44 eV off against 0.38, though 70% of those measured at 0.2 eV or more had the right sign. The works were compared with those of 62 pairs, mostly from liquid drops on ceramics or glass and then raised by 28% (the median by which the solid metals' calculated surface energies exceed their liquids' measured surface tensions), and were 0.76 J/m² too high on average, most of all on nitrides, SiC and diamond, and their differences were worse than predicting none (1.04 against 0.54 J/m²). The dipole is unchecked. Where two metals' barriers were calculated to differ by 0.65 eV or more, the measured difference was typically a third of that, so a ranking of metals is the calculation's, and may not hold in real contacts. The 25 electron barriers that were calculated at 0.6 eV or less, with 1.5 eV or more for holes, were 0.5 eV too low on average. About a fifth of the library was added after this comparison: most of its magnets, ordered alloys and semimetals, every crystal of over 24 atoms, and those with Pr, Nd or a noble gas. Eleven electron barriers with those metals, seven of them Cr's, were then 0.77 eV off, or 0.43 without Cr on BN, which was 2.2 eV too low. Three more were stopped unfinished.", "properties": {"electron barrier": {"bar": "missed, with an error in a change of substrate of 0.63 eV, against a bar of 0.40 and 1.31 for predicting no change", "least_change_taken_as_resolved": "0.65 eV"}, "hole barrier": {"bar": "missed, with an error in a change of substrate of 0.80 eV, against a bar of 0.40 and 1.71 for predicting no change", "least_change_taken_as_resolved": "0.8 eV"}}, "failed": {"a barrier's change between two metals on one substrate": "an error of 0.44 eV, against a bar of 0.40 and 0.38 for predicting no change", "work of separation": "an error in a change of 1.04 J/m², against a bar of 0.45 and 0.54 for predicting no change"}}, "known_limit": "Against measurements of liquid metals on crystals with a gap, this method's works of separation did worse than predicting no change. They are those of ideal, clean faces, and can be many times the measured ones, above all on diamond, SiC and nitrides.", "warnings": ["Nothing tests how far the two crystals would react in time, or whether this interface could be grown. Other faces, endings or oxygen contents can give very different values."], "caution": "Some of these results are doubtful; see the notes after them.", "substrate": {"formula": "CuSbS2", "space_group": "Pnma", "lattice_lengths_A": [6.042, 3.769, 14.415], "face": "(001)", "cells_in_the_ending": 1, "outer_planes_before_relaxing": "CuS, S at 1.2 Å, Sb at 1.7 Å", "on_the_relaxed_bare_face": "each element's outermost atom lies at a depth of 0.0 Å for S, 0.6 Å for Cu and 1.6 Å for Sb", "hse06_gap_eV": 1.64, "r2scan_rvv10_gap_without_spin_orbit_coupling_eV": 1.0, "spin_orbit_coupling_included": true, "bare_ionisation_energy_eV": 5.85, "bare_electron_affinity_eV": 4.21}, "film": {"formula": "MoC", "space_group": "P-6m2", "lattice_lengths_A": [2.909, 2.909, 2.82], "face": "(10-11)", "cells_in_the_ending": 1, "outer_planes_before_relaxing": "Mo, C at 0.3 Å, Mo at 1.9 Å, C at 2.2 Å", "on_the_relaxed_bare_face": "each element's outermost atom lies at a depth of 0.0 Å for Mo and 0.2 Å for C", "note": "The lattice lengths are the unstrained crystal's, and the bare levels the strained film's.", "bare_work_function_eV": 3.99}, "fit": "4 cells of MoC(10-11) on 2 of CuSbS₂(001), with [1-210] along [100], in 45.5 Å² and 120 atoms; the film is strained by +3.9% and −0.3% in the plane and −0.8% along its normal", "values": {"electron_barrier_eV": 0.87, "hole_barrier_eV": 0.77, "work_of_separation_J_per_m2": 2.08, "shortest_distance_across_A": 1.98, "interface_dipole_eV": -1.09}, "standard_errors": {}, "definitions": {"electron_barrier_eV": "The substrate's conduction edge less the Fermi level.", "hole_barrier_eV": "The Fermi level less the substrate's valence edge.", "work_of_separation_J_per_m2": "The energy to part the interface into two relaxed slabs, with the film still strained.", "shortest_distance_across_A": "The shortest distance between an atom of the substrate and one of the film.", "interface_dipole_eV": "How far joining raises the film's levels against the substrate's, from where a common vacuum level puts them."}, "search": ["the learned potential PET-MAD, with D3's dispersion, relaxed 32 placings of 2 pairs of endings, and has a work of separation of 1.84 J/m² for this one", "CuSbS₂ ends, before relaxing and in one cell of its face, in CuS, S at 1.2 Å, Sb at 1.7 Å", "MoC ends, before relaxing and in one cell of its face, in Mo, C at 0.3 Å, Mo at 1.9 Å, C at 2.2 Å"], "other_endings": ["in the same DFT with CuSbS₂ ending in Sb, S at 0.5 Å, CuS at 1.6 Å, which ranks 0.11 J/m² behind: electron barrier 0.66 eV, hole barrier 0.98 eV, dipole −0.14 eV and work of separation 1.96 J/m², with a bare ionisation energy of 5.11 eV for CuSbS₂ and C–Sb nearest across (its joined cell's furthest atom, of Sb, moved 1.45 Å; less sure, for a rearranged joined cell and the start of a reaction or of mixing)"], "bonding": "shortest distance across 1.98 Å (C–Cu, the film's atom first); contacts within 1.17 times their covalent radii and 0.7 Å of both atoms' shortest: C–Cu 4.4 per nm² at 1.98–1.99 Å, Mo–S 8.8 per nm² at 2.36–2.52 Å", "structure": {"cell_A": [[0.0, 6.042, 0.0], [-7.538, 0.0, 0.0], [0.0, 0.0, 53.76]], "symbols": "S Cu S Sb Sb S Cu S S Cu S Sb Sb S Cu S S Cu S Sb Sb S Cu S S Cu S Sb Sb S Cu S S Cu S Sb Sb S Cu S S Cu S Sb Sb S Cu S S Cu S Sb Sb S Cu S S Cu S Sb Sb S Cu S C Mo C Mo C Mo C Mo C Mo C Mo C Mo C Mo C Mo C Mo C Mo C Mo C Mo C Mo C Mo C Mo C Mo C Mo C Mo C Mo C Mo C Mo C Mo C Mo C Mo C Mo C Mo C Mo", "substrate_atoms": 64, "positions_from_the_learned_potential_A": [[-2.83, 2.34, 6.78], [-2.82, 4.45, 7.44], [-0.94, 5.47, 7.87], [-0.94, 1.81, 8.42], [-2.83, 4.44, 10.4], [-2.83, 0.79, 10.86], [-0.94, 1.51, 11.93], [-0.94, 3.78, 12.01], [-0.94, 0.76, 14.08], [-0.94, 4.53, 14.17], [-2.83, 3.77, 15.25], [-2.83, 1.37, 15.73], [-0.94, 4.67, 17.57], [-0.94, 2.27, 18.05], [-2.83, 1.52, 19.13], [-2.83, 5.28, 19.22], [-2.83, 2.26, 21.29], [-2.83, 4.54, 21.37], [-0.94, 5.29, 22.46], [-0.94, 1.65, 22.94], [-2.83, 4.39, 24.77], [-2.83, 0.75, 25.26], [-0.94, 1.51, 26.34], [-0.94, 3.78, 26.43], [-0.94, 0.76, 28.49], [-0.94, 4.53, 28.58], [-2.87, 3.83, 29.77], [-2.85, 1.35, 30.12], [-0.8, 4.96, 32.02], [-0.35, 2.54, 32.56], [-2.0, 2.35, 33.98], [-2.86, 5.74, 33.41], [-6.6, 2.34, 6.78], [-6.59, 4.45, 7.44], [-4.71, 5.47, 7.87], [-4.71, 1.81, 8.42], [-6.6, 4.44, 10.4], [-6.6, 0.79, 10.86], [-4.71, 1.51, 11.93], [-4.71, 3.78, 12.01], [-4.71, 0.76, 14.08], [-4.71, 4.53, 14.17], [-6.6, 3.77, 15.25], [-6.6, 1.37, 15.73], [-4.71, 4.67, 17.57], [-4.71, 2.27, 18.05], [-6.6, 1.52, 19.13], [-6.6, 5.28, 19.22], [-6.6, 2.26, 21.29], [-6.6, 4.54, 21.37], [-4.71, 5.29, 22.46], [-4.71, 1.65, 22.94], [-6.6, 4.39, 24.77], [-6.6, 0.75, 25.26], [-4.71, 1.51, 26.34], [-4.71, 3.78, 26.43], [-4.71, 0.76, 28.49], [-4.71, 4.53, 28.58], [-6.61, 3.76, 29.57], [-6.6, 1.39, 30.14], [-4.51, 4.77, 31.86], [-4.15, 2.57, 33.01], [-6.13, 2.4, 34.04], [-6.87, 5.56, 33.92], [-2.94, 1.01, 46.98], [-1.44, 2.52, 46.75], [-0.9, 1.01, 45.2], [-3.05, 1.01, 44.91], [-2.55, 2.52, 43.35], [-0.96, 1.01, 43.03], [-0.47, 2.52, 41.5], [-2.64, 2.52, 41.18], [-2.15, 1.0, 39.65], [-0.56, 2.52, 39.34], [-3.85, 2.52, 37.8], [-2.24, 1.0, 37.46], [-1.73, 2.51, 35.93], [-0.1, 4.01, 35.67], [-6.7, 5.54, 46.98], [-5.21, 1.01, 46.75], [-4.67, 5.54, 45.2], [-6.82, 5.54, 44.91], [-6.32, 1.01, 43.35], [-4.73, 5.54, 43.03], [-4.24, 1.01, 41.5], [-6.41, 1.01, 41.18], [-5.92, 5.54, 39.65], [-4.33, 1.01, 39.34], [-0.08, 0.99, 37.79], [-5.98, 5.54, 37.46], [-5.47, 1.04, 35.98], [-3.95, 2.54, 35.67], [-2.94, 4.03, 46.98], [-1.44, 5.54, 46.75], [-0.9, 4.03, 45.2], [-3.05, 4.03, 44.91], [-2.55, 5.54, 43.35], [-0.96, 4.03, 43.03], [-0.47, 5.54, 41.5], [-2.64, 5.54, 41.18], [-2.15, 4.03, 39.65], [-0.55, 5.54, 39.33], [-3.84, 5.54, 37.8], [-2.23, 4.03, 37.45], [-1.75, 5.53, 36.01], [-0.13, 1.01, 35.69], [-6.7, 2.52, 46.98], [-5.21, 4.03, 46.75], [-4.67, 2.52, 45.2], [-6.82, 2.52, 44.91], [-6.32, 4.03, 43.35], [-4.73, 2.52, 43.03], [-4.24, 4.03, 41.5], [-6.41, 4.03, 41.18], [-5.93, 2.52, 39.66], [-4.32, 4.03, 39.34], [-0.07, 4.05, 37.78], [-6.01, 2.52, 37.49], [-5.47, 4.02, 36.02], [-3.86, 5.52, 35.64]], "relaxed_positions_A": [[-2.83, 2.34, 6.78], [-2.82, 4.45, 7.44], [-0.94, 5.47, 7.87], [-0.94, 1.81, 8.42], [-2.83, 4.44, 10.4], [-2.83, 0.79, 10.86], [-0.94, 1.51, 11.93], [-0.94, 3.78, 12.01], [-0.94, 0.76, 14.08], [-0.94, 4.53, 14.17], [-2.83, 3.77, 15.25], [-2.83, 1.37, 15.73], [-0.94, 4.67, 17.57], [-0.94, 2.27, 18.05], [-2.83, 1.52, 19.13], [-2.83, 5.28, 19.22], [-2.83, 2.26, 21.29], [-2.83, 4.54, 21.37], [-0.94, 5.29, 22.46], [-0.94, 1.65, 22.94], [-2.83, 4.39, 24.77], [-2.83, 0.75, 25.26], [-0.94, 1.51, 26.34], [-0.94, 3.78, 26.43], [-0.94, 0.76, 28.49], [-0.94, 4.53, 28.58], [-2.85, 3.79, 29.57], [-2.78, 1.38, 30.12], [-1.03, 4.72, 32.01], [-0.97, 2.31, 32.3], [-1.77, 1.93, 34.32], [-3.41, 6.32, 34.23], [-6.6, 2.34, 6.78], [-6.59, 4.45, 7.44], [-4.71, 5.47, 7.87], [-4.71, 1.81, 8.42], [-6.6, 4.44, 10.4], [-6.6, 0.79, 10.86], [-4.71, 1.51, 11.93], [-4.71, 3.78, 12.01], [-4.71, 0.76, 14.08], [-4.71, 4.53, 14.17], [-6.6, 3.77, 15.25], [-6.6, 1.37, 15.73], [-4.71, 4.67, 17.57], [-4.71, 2.27, 18.05], [-6.6, 1.52, 19.13], [-6.6, 5.28, 19.22], [-6.6, 2.26, 21.29], [-6.6, 4.54, 21.37], [-4.71, 5.29, 22.46], [-4.71, 1.65, 22.94], [-6.6, 4.39, 24.77], [-6.6, 0.75, 25.26], [-4.71, 1.51, 26.34], [-4.71, 3.78, 26.43], [-4.71, 0.76, 28.49], [-4.71, 4.53, 28.58], [-6.6, 3.79, 29.57], [-6.53, 1.47, 30.21], [-3.98, 4.84, 31.83], [-4.69, 2.61, 32.45], [-5.58, 3.27, 34.34], [-7.17, 5.01, 34.14], [-3.01, 0.41, 47.36], [-1.52, 1.92, 47.13], [-0.98, 0.41, 45.57], [-3.13, 0.41, 45.29], [-2.63, 1.92, 43.73], [-1.04, 0.41, 43.41], [-0.55, 1.92, 41.88], [-2.72, 1.92, 41.56], [-2.2, 0.41, 40.02], [-0.61, 1.92, 39.71], [-3.88, 1.9, 38.15], [-2.25, 0.41, 37.83], [-1.69, 1.93, 36.31], [-0.21, 3.44, 36.03], [-6.78, 4.95, 47.36], [-5.29, 0.41, 47.13], [-4.74, 4.94, 45.57], [-6.9, 4.94, 45.29], [-6.39, 0.41, 43.73], [-4.81, 4.94, 43.41], [-4.32, 0.41, 41.88], [-6.49, 0.41, 41.56], [-5.97, 4.94, 40.02], [-4.37, 0.41, 39.71], [-0.09, 0.4, 38.16], [-6.02, 4.94, 37.83], [-5.54, 0.42, 36.4], [-3.98, 1.89, 36.02], [-3.01, 3.44, 47.36], [-1.52, 4.94, 47.13], [-0.98, 3.43, 45.57], [-3.13, 3.43, 45.29], [-2.63, 4.94, 43.73], [-1.04, 3.43, 43.41], [-0.55, 4.94, 41.88], [-2.72, 4.94, 41.56], [-2.21, 3.43, 40.02], [-0.6, 4.94, 39.71], [-3.86, 4.95, 38.16], [-2.27, 3.42, 37.86], [-1.75, 4.92, 36.41], [-0.12, 0.45, 36.04], [-6.78, 1.92, 47.36], [-5.29, 3.43, 47.13], [-4.74, 1.92, 45.57], [-6.9, 1.92, 45.29], [-6.39, 3.43, 43.73], [-4.81, 1.92, 43.41], [-4.32, 3.43, 41.88], [-6.49, 3.43, 41.56], [-5.98, 1.92, 40.02], [-4.38, 3.43, 39.71], [-0.11, 3.44, 38.16], [-6.04, 1.92, 37.85], [-5.47, 3.4, 36.31], [-3.88, 4.88, 36.05]], "largest_force_eV_per_A": 0.017}, "notes_on_the_results": {"warnings": ["The joined cell has rearranged, moving an atom of Cu in CuSbS₂ by 2.2 Å, and another search could end elsewhere."]}, "run_times": ["structure search with the learned potential PET-MAD and D3 (120 atoms): 187 s on 16 vCPUs (AMD EPYC).", "r²SCAN+rVV10 potentials and edges of a bulk crystal in our DFT code (16 atoms): 7 s on 16 vCPUs (AMD EPYC).", "HSE06 band edges of a bulk crystal in our DFT code (16 atoms): 11 s on 16 vCPUs (AMD EPYC).", "r²SCAN+rVV10 relaxation of a slab in our DFT code, 5 runs (56 to 120 atoms): 63 to 2,959 s each on 16 vCPUs (Intel Xeon).", "r²SCAN+rVV10 single point of a slab in our DFT code, 5 runs (56 to 120 atoms): 62 to 445 s each on 16 vCPUs (Intel Xeon)."]}